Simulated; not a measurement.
{"material": "amorphous Si₄₉Al₂₈Ta₁₃Sc₁₀ oxynitride with 6% N", "family": "silicate, aluminate and oxynitride glasses", "design": {"Al": 28, "Mg": 0, "Sr": 0, "La": 0, "Y": 0, "Sc": 10, "Ta": 13, "Ti": 0, "nitrogen": 6}, "nominal_atomic_percent": {"Si": 17.37, "Al": 9.93, "Ta": 4.61, "Sc": 3.55, "O": 60.67, "N": 3.87}, "method": "One small cell of this glass, which a learned potential quenched from the melt. r²SCAN in the DFT code relaxed the atoms without spin, in a cell whose volume the potential had set, and HSE06 was run on the result. A gap lies between a cell's highest filled and lowest empty levels at Γ, so tail and defect states count. The formation energy is from the elements' crystals and O₂ and N₂ molecules, with no correction. The quench is many orders of magnitude faster than any real melt's, and the glass has no hydrogen or pores, so a deposited film may be denser or lighter. This composition may crystallise, unmix or lose nitrogen when it is really melted.", "check_against_measurements": "None of these values has been checked against measurements.", "atoms_in_the_cell": {"Al": 8, "N": 4, "O": 49, "Sc": 2, "Si": 15, "Ta": 4}, "shows_crystalline_order": false, "formation_energy_ev_per_atom": -2.859, "r2scan_gap_ev": 3.707, "hse06_gap_ev": 4.742, "relaxation": {"converged": true, "steps": 9, "energy_change_ev": -0.171, "largest_force_left_ev_per_angstrom": 0.044}, "structure_from_the_learned_potential": {"cubic_cell_side_angstrom": 10.48, "positions_angstrom": {"Al": [[6.052, 8.971, 3.711], [1.791, 9.126, 0.593], [8.307, 8.334, 7.639], [4.303, 6.926, 10.193], [0.699, 4.924, 8.497], [4.828, 9.021, 1.195], [7.417, 8.204, 0.081], [1.278, 3.916, 1.081]], "N": [[6.543, 2.244, 10.276], [2.894, 3.603, 2.186], [1.523, 3.884, 9.742], [2.953, 7.361, 5.254]], "O": [[2.159, 9.702, 4.601], [10.119, 6.012, 9.286], [2.374, 1.59, 3.739], [7.865, 7.276, 9.009], [6.355, 4.034, 8.257], [3.355, 8.37, 0.248], [0.573, 5.398, 1.672], [1.899, 5.719, 7.41], [2.0, 7.402, 2.726], [8.937, 7.431, 6.241], [5.577, 0.814, 7.419], [1.221, 10.208, 9.851], [2.09, 4.12, 4.862], [7.923, 4.748, 10.192], [5.467, 1.612, 2.386], [3.848, 5.744, 0.852], [8.454, 1.354, 1.959], [10.011, 7.222, 3.326], [1.668, 9.198, 7.062], [3.915, 3.335, 8.374], [8.639, 2.686, 8.738], [8.344, 2.905, 6.168], [4.431, 8.405, 3.023], [8.501, 5.013, 4.568], [0.433, 2.46, 1.587], [6.39, 9.593, 2.128], [9.662, 2.756, 3.857], [5.735, 7.79, 0.289], [4.581, 6.025, 8.768], [9.614, 9.364, 8.133], [4.175, 9.327, 6.525], [7.034, 7.566, 4.016], [10.102, 1.258, 7.113], [4.895, 0.149, 0.403], [0.087, 0.379, 3.216], [1.992, 1.568, 8.017], [3.926, 5.797, 3.499], [0.478, 8.073, 0.93], [4.582, 4.971, 6.456], [3.245, 1.885, 10.219], [4.418, 3.022, 4.31], [8.475, 7.038, 0.867], [6.036, 10.122, 4.961], [10.447, 3.945, 7.267], [2.34, 10.24, 1.971], [6.763, 8.954, 7.208], [7.64, 9.922, 10.367], [5.56, 4.23, 2.276], [7.065, 2.919, 4.001]], "Sc": [[3.573, 1.431, 1.568], [4.994, 1.436, 9.135]], "Si": [[9.444, 2.711, 7.329], [0.566, 6.944, 2.051], [8.431, 3.384, 4.66], [2.755, 8.943, 5.917], [1.657, 0.163, 3.426], [2.468, 2.721, 9.042], [5.703, 9.95, 6.543], [5.678, 2.947, 3.279], [3.327, 7.317, 3.577], [4.883, 4.643, 8.044], [2.859, 3.129, 3.835], [4.072, 4.867, 2.115], [9.896, 1.764, 2.592], [8.709, 6.166, 9.99], [7.378, 3.435, 9.407]], "Ta": [[0.663, 10.433, 8.094], [6.931, 0.77, 1.009], [8.647, 6.856, 4.533], [2.881, 5.521, 5.911]]}}, "structure_relaxed_by_dft": {"cubic_cell_side_angstrom": 10.48, "positions_angstrom": {"Al": [[6.059, 9.029, 3.687], [1.776, 9.112, 0.576], [8.309, 8.296, 7.58], [4.332, 6.918, 10.204], [0.688, 4.928, 8.507], [4.84, 9.031, 1.167], [7.443, 8.229, 0.055], [1.298, 3.948, 1.094]], "N": [[6.527, 2.244, 10.248], [2.935, 3.631, 2.2], [1.543, 3.935, 9.756], [2.967, 7.377, 5.264]], "O": [[2.16, 9.728, 4.606], [10.078, 5.994, 9.282], [2.383, 1.588, 3.653], [7.853, 7.295, 8.994], [6.348, 4.03, 8.223], [3.353, 8.36, 0.247], [0.573, 5.41, 1.707], [1.918, 5.715, 7.396], [2.036, 7.375, 2.731], [8.941, 7.34, 6.202], [5.627, 0.804, 7.438], [1.17, 10.198, 9.859], [2.081, 4.09, 4.882], [7.848, 4.779, 10.189], [5.44, 1.612, 2.38], [3.95, 5.782, 0.933], [8.484, 1.368, 1.903], [10.034, 7.218, 3.38], [1.686, 9.194, 7.074], [3.899, 3.317, 8.37], [8.662, 2.762, 8.758], [8.361, 2.927, 6.193], [4.448, 8.388, 3.009], [8.377, 4.965, 4.502], [0.455, 2.475, 1.588], [6.376, 9.605, 2.09], [9.637, 2.751, 3.848], [5.751, 7.829, 0.236], [4.546, 5.988, 8.79], [9.629, 9.299, 8.105], [4.19, 9.368, 6.497], [7.052, 7.633, 4.009], [10.066, 1.241, 7.176], [4.909, 0.166, 0.372], [0.086, 0.385, 3.206], [1.963, 1.561, 8.077], [3.934, 5.778, 3.576], [0.473, 8.072, 0.971], [4.557, 4.97, 6.463], [3.239, 1.925, 10.246], [4.398, 2.986, 4.367], [8.454, 7.037, 0.853], [6.008, 10.208, 4.913], [0.02, 3.921, 7.267], [2.349, 10.216, 1.96], [6.796, 8.949, 7.089], [7.643, 9.957, 10.356], [5.61, 4.225, 2.394], [7.042, 2.758, 4.064]], "Sc": [[3.555, 1.436, 1.551], [4.972, 1.441, 9.11]], "Si": [[9.464, 2.72, 7.354], [0.575, 6.951, 2.1], [8.392, 3.345, 4.671], [2.768, 8.957, 5.919], [1.66, 0.153, 3.401], [2.445, 2.734, 9.064], [5.729, 9.987, 6.496], [5.661, 2.898, 3.34], [3.352, 7.309, 3.592], [4.862, 4.619, 8.046], [2.857, 3.124, 3.842], [4.136, 4.873, 2.178], [9.909, 1.775, 2.58], [8.67, 6.171, 9.976], [7.358, 3.455, 9.394]], "Ta": [[0.645, 10.411, 8.095], [6.932, 0.79, 0.991], [8.604, 6.805, 4.498], [2.874, 5.519, 5.898]]}}, "run_times": ["a learned potential's quench at 7 K/ps in LAMMPS, 4 melts to a run, 4 runs (400 to 401 atoms): 3,809 to 6,083 s each on 4 vCPUs (AMD EPYC).", "a learned potential's quench of 6 small cells in LAMMPS (82 atoms): 232 s on 4 vCPUs (AMD EPYC).", "r²SCAN relaxation, 6 runs (81 to 82 atoms): 24 to 128 s each on 16 vCPUs (AMD EPYC, Intel Xeon).", "r²SCAN single point, 6 runs (81 to 82 atoms): 7 to 21 s each on 16 vCPUs (AMD EPYC, Intel Xeon).", "HSE06 single point, 6 runs (81 to 82 atoms): 21 to 29 s each on 16 vCPUs (Intel Xeon)."]}